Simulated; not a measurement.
{"property": "nucleation of a metal on a surface: a small cluster, flat against heaped", "metal": "In", "atoms": 4, "substrate": "TiN(111), with a full layer of NH in the places of the next N", "series": ["In clusters on TiN(111), with a full layer of NH in the places of the next N, by the number of atoms", "Clusters of 4 atoms on TiN(111), with a full layer of NH in the places of the next N, by the metal", "Clusters of 4 In atoms, by the substrate"], "slab": "The slab was cut from the bulk crystal, with 7 atomic layers, of which 4 are Ti. The lowest 3 are held at the bulk's places. A held layer of O covers its back. Its cell has 120 atoms. The full, ordered layer is an idealised ending.", "method": "Plane-wave PAW DFT, with a dipole correction, a 3×3 k-mesh and 0.15 eV of Gaussian smearing, from which the energies are extrapolated to none. r²SCAN+rVV10 (cutoff 570 eV) chose the structures. RPBE (510 eV) and PBEsol (510 eV) relaxed those again wherever they give a value, with no wider search. All are on r²SCAN+rVV10's lattice. In the DFT code each final energy had a search for lower electronic states with collinear spins, which doesn't try every magnetic order. There is no spin–orbit, zero-point or thermal term, and no vibrations were calculated. The free atom is in each method's lowest state, which needn't be the real atom's.", "search": "The learned potentials PET-MAD-S v1.6.0 and PET-OMat-S v1.0.0 (with D3) and a third one relaxed 602 random, grown and altered starts, some of them as deep as the lone adatom, and any that split or came within 4.3 Å of its periodic image was dropped. r²SCAN+rVV10 at 450 eV on a 2×2 k-mesh shifted off Γ began to relax 28 of their low structures, and went on with 10, of which 4 had the full settings. A potential also chose some of the relaxations' steps, but every structure here ends on DFT's own forces (at most 0.06 eV/Å, or 0.08 in the other relaxed methods).", "definitions": "A cluster is heaped if an atom sits on top of others, or stands over 1.2 Å above one and clearly further from the slab, so an upright one counts. Any other is called flat, and can be tilted, puckered or even three-dimensional. Either may be a saddle. One under which a bond of the slab has parted counts apart, as reacted. Reactions, alloying and defects weren't searched for. But for their difference, the energies are of the lower of flat and heaped, and a positive binding is a gain.", "known_errors": "This method missed our own marks against measurements. In r²SCAN+rVV10, dimers' binding on metals had a median error of 47% (0.09 eV; always guessing the measured median gives 34%), too strong in 6 of 14, with the right sign in 10 of 11 changes over 0.1 eV. Lone atoms' binding, nearly all on metals, had a median error of 26% (0.53 eV; always guessing the measured median gives 15%), too strong in 21 of 26, with the right sign in 48 of 62 changes over 0.1 eV. Whether the flat cluster of six is the lower gave the observed wetting in 50 of 59 pairs, and wrongly said 'wets' in 9 and 'does not wet' in 0, while guessing that metals alone are wetted gets 50. No nitride, silica or passivated face was among these. A search of twice the effort from another seed, on 25 random pairs of this sort, ended over 0.1 eV lower for 8 of 129 structures and as much higher for 1 (by at most 1.2 eV, or 11% of that one's binding against free atoms). It found 6 forms that the first hadn't, and missed 3. With a denser mesh (and a metal one layer thicker) or a wider sheet, the binding per atom of 12 clusters of four against free atoms moved by at most 0.09 eV (2%). Heaped less flat moved by at most 0.11 eV (10% of its mean size), but for one case whose new search missed the lowest heap, by 2.0 eV.", "energies_eV": {"heaped less flat, for the whole cluster (positive if flat is lower)": {"r²SCAN+rVV10": -0.12, "RPBE": -0.44, "PBEsol": -0.22}, "binding per atom, against lone adatoms": {"r²SCAN+rVV10": -0.24, "RPBE": -0.21, "PBEsol": -0.21}, "binding of the last atom, against a lone adatom": {"r²SCAN+rVV10": -0.35, "RPBE": -0.3, "PBEsol": -0.26}, "binding per atom, against free atoms": {"r²SCAN+rVV10": 1.76, "RPBE": 0.97, "PBEsol": 1.89}, "binding against two clusters, of 2 and 2 atoms": {"r²SCAN+rVV10": -0.49, "RPBE": -0.3, "PBEsol": -0.4}}, "agreement_on_the_sign": {"heaped less flat, for the whole cluster (positive if flat is lower)": "all 3 methods agree", "binding per atom, against lone adatoms": "all 3 methods agree"}, "structures_in_r²SCAN+rVV10": {"surface_cell_ang": [[10.35, 0.0], [-5.17, 8.96]], "flat": {"shape": "planar", "raised_atoms": 0, "distances_between_neighbours_ang": [3.18, 3.29, 3.29], "each_atom's_nearest_in_the_slab_ang": ["N 2.35, N 2.36, H 2.45, H 2.46, H 2.61, N 2.61", "N 2.35, N 2.36, H 2.45, H 2.46, H 2.61, N 2.61", "N 2.35, N 2.42, H 2.49, N 2.52, H 2.60, H 2.62", "N 2.35, N 2.42, H 2.49, N 2.52, H 2.60, H 2.62"], "heights_over_the_clean_slab's_highest_atom_but_H_ang": [1.81, 1.81, 1.84, 1.84], "largest_move_of_a_slab_atom_but_H_ang": 0.19, "bader_charge_e": 2.55, "atoms'_Hirshfeld_moments_muB": [0.0, 0.0, 0.0, 0.0], "moment_of_the_cell_muB": 0.0, "work_function_eV": 3.59, "binding_within_the_cluster_lifted_off_and_frozen_eV": 3.68, "binding_of_that_frozen_cluster_to_the_slab_eV": 3.26, "distance_to_its_periodic_image_ang": 4.9, "atoms_from_its_middle_ang": ["In -3.32 0.20 -0.02", "In 1.83 -2.78 -0.02", "In -0.63 2.09 0.01", "In 2.12 0.50 0.02"], "nearest_slab_atoms_ang": ["N -2.36 -1.08 -1.73", "N 0.25 -2.58 -1.73", "N 2.83 1.90 -1.73", "N 0.23 3.40 -1.73", "N 2.84 -4.04 -1.74", "N -4.92 0.44 -1.74", "N -2.34 1.95 -1.69", "N 2.86 -1.06 -1.69", "H -2.15 -1.72 -0.97", "H -0.42 -2.72 -0.97", "H 3.36 -4.45 -0.96", "H -5.54 0.68 -0.96", "H 0.66 3.97 -0.99", "H 3.11 2.55 -0.99", "N 0.23 0.40 -1.64", "H 3.67 -1.27 -1.10", "H -2.94 2.54 -1.10", "H -0.16 -0.28 -0.99", "Ti 1.12 -4.09 -2.88", "Ti -4.10 -1.08 -2.88", "H -4.90 -2.63 -0.78", "H 0.17 -5.56 -0.78", "Ti -1.44 3.40 -2.96", "Ti 3.67 0.45 -2.96", "Ti 1.10 1.91 -2.87"]}, "heaped": {"shape": "three-dimensional", "raised_atoms": 1, "distances_between_neighbours_ang": [3.12, 3.12, 3.12, 3.26, 3.26, 3.27], "each_atom's_nearest_in_the_slab_ang": ["N 2.22, N 2.36, N 2.37, H 2.49", "N 2.22, N 2.36, N 2.36, H 2.49", "N 2.22, N 2.36, N 2.37, H 2.49", "N 4.36"], "heights_over_the_clean_slab's_highest_atom_but_H_ang": [1.72, 1.72, 1.72, 4.21], "largest_move_of_a_slab_atom_but_H_ang": 0.21, "bader_charge_e": 2.36, "atoms'_Hirshfeld_moments_muB": [0.0, 0.0, 0.0, 0.0], "moment_of_the_cell_muB": 0.0, "work_function_eV": 3.21, "binding_within_the_cluster_lifted_off_and_frozen_eV": 4.65, "binding_of_that_frozen_cluster_to_the_slab_eV": 2.41, "distance_to_its_periodic_image_ang": 7.7, "atoms_from_its_middle_ang": ["In 0.94 -1.63 -0.62", "In -1.88 0.00 -0.62", "In 0.94 1.63 -0.62", "In 0.00 0.00 1.87"], "nearest_slab_atoms_ang": ["N 1.72 -2.98 -2.21", "N -3.44 0.00 -2.21", "N 1.72 2.98 -2.21", "N 1.74 0.00 -2.13", "N -0.87 -1.51 -2.13", "N -0.87 1.51 -2.13", "H 2.09 -3.65 -1.54", "H 2.09 3.65 -1.53", "H -4.21 0.00 -1.53", "H -1.33 -2.31 -1.68", "H -1.33 2.31 -1.68", "H 2.66 0.00 -1.69", "Ti 2.61 1.54 -3.45", "Ti -2.64 -1.49 -3.45", "Ti -2.64 1.49 -3.45", "Ti 2.61 -1.54 -3.45", "Ti 0.03 -3.04 -3.45", "Ti 0.03 3.04 -3.45", "Ti 0.00 0.00 -3.43"]}}, "lone_adatom": {"binding_against_the_free_atom_eV": {"r²SCAN+rVV10": 2.01, "RPBE": 1.17, "PBEsol": 2.1}, "in_r²SCAN+rVV10": {"each_atom's_nearest_in_the_slab_ang": ["N 2.38, N 2.38, N 2.38, H 2.52, H 2.52, H 2.52"], "heights_over_the_clean_slab's_highest_atom_but_H_ang": [1.73], "largest_move_of_a_slab_atom_but_H_ang": 0.08, "bader_charge_e": 0.64, "atoms'_Hirshfeld_moments_muB": [0.0], "moment_of_the_cell_muB": 0.0, "work_function_eV": 3.05}}, "free_atom's_unpaired_electrons": {"r²SCAN+rVV10": 1.0, "RPBE": 1.0, "PBEsol": 1.0}, "clean_slab_in_r²SCAN+rVV10": {"work_function_eV": 2.51}, "other_runs": "Those of the lone adatom, the clean slab and the other references are in this pair's record of two atoms, and each smaller cluster's in its own.", "run_times": ["relaxations with a learned potential, and not DFT, 5 runs (124 atoms): 1 to 21 s each on one shared H100.", "search for a cluster's structures on the learned potential PET-MAD-S v1.6.0 (124 atoms): 1,211 s on 8 vCPUs (AMD EPYC).", "search for a cluster's structures on the learned potential PET-OMat-S v1.0.0 (124 atoms): 738 s on 8 vCPUs (AMD EPYC).", "r²SCAN+rVV10 points of a first look at a cluster, in the DFT code, 8 runs (124 atoms): 91 to 266 s each on 8 vCPUs (AMD EPYC, AMD EPYC 9755, Intel Xeon).", "r²SCAN+rVV10 points of a first look at a cluster (first steps chosen on PET-MAD-S v1.6.0, corrected to them), in the DFT code, 10 runs (124 atoms): 71 to 189 s each on 8 vCPUs (AMD EPYC, AMD EPYC 9755, Intel Xeon).", "r²SCAN+rVV10 points of a first look at a cluster (first steps chosen on PET-OMat-S v1.0.0, corrected to them), in the DFT code, 10 runs (124 atoms): 69 to 294 s each on 8 vCPUs (AMD EPYC, AMD EPYC 9755, Intel Xeon).", "r²SCAN+rVV10 points that relax a cluster (first steps chosen on PET-OMat-S v1.0.0, corrected to them), in the DFT code (124 atoms): 145 s on 8 vCPUs (AMD EPYC).", "r²SCAN+rVV10 points that relax a cluster, with the search for lower states, in the DFT code, 2 runs (124 atoms): 742 to 1,735 s each on 32 vCPUs (AMD EPYC, Intel Xeon).", "r²SCAN+rVV10 points that relax a cluster, with the search for lower states (first steps chosen on PET-OMat-S v1.0.0, corrected to them), in the DFT code, 2 runs (124 atoms): 727 to 784 s each on 32 vCPUs (AMD EPYC 9755, Intel Xeon).", "search for a cluster's structures at the lone adatom's depth, on the learned potential PET-MAD-S v1.6.0 (124 atoms): 237 s on 16 vCPUs (AMD EPYC).", "search for a cluster's structures at the lone adatom's depth, on the learned potential PET-OMat-S v1.0.0 (124 atoms): 94 s on 16 vCPUs (Intel Xeon).", "RPBE points that relax a cluster, with the search for lower states, in the DFT code (124 atoms): 229 s on 32 vCPUs (AMD EPYC).", "PBEsol points that relax a cluster, with the search for lower states, in the DFT code (124 atoms): 347 s on 32 vCPUs (AMD EPYC 9755).", "r²SCAN+rVV10 single points of a cluster lifted off its slab, with the search for lower states, in the DFT code, 2 runs (4 atoms): 228 to 246 s each on 8 vCPUs (AMD EPYC, AMD EPYC 9755).", "RPBE points that relax a cluster, with the search for lower states (first steps chosen on PET-OMat-S v1.0.0, corrected to them), in the DFT code (124 atoms): 774 s on 32 vCPUs (Intel Xeon).", "PBEsol points that relax a cluster, with the search for lower states (first steps chosen on PET-OMat-S v1.0.0, corrected to them), in the DFT code (124 atoms): 293 s on 32 vCPUs (AMD EPYC 9755)."]}